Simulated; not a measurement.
{"material": "P6₃mc MgTe(11-20) on Pbca ZnSb(100)", "family": "junctions of semiconductors and insulators", "design": {"substrate": "ZnSb", "film": "MgTe", "fit": 1}, "method": "One abrupt interface between two stoichiometric slabs in vacuum, at 0 K, with the film strained to the substrate. Indices are on the axes of each space group's standard setting. Each crystal was relaxed beforehand in r²SCAN+rVV10 in VASP. The learned potential PET-MAD ranked its faces and endings, and with D3 chose the arrangement, and but for magnetic metals and some other magnets set the film's thinning and inner displacements and each slab's far face, which DFT holds as they are. r²SCAN+rVV10 in our DFT code (PAW, 480 eV, dipole correction) relaxed up to 6 Å on each side of the interface, and the same atoms of each slab alone, for up to three pairs of endings. The values are those of the pair with the highest work of separation less the cost of its two cuts, which is the potential's less what the bare slabs gain in DFT. Band edges are those of the unstrained bulk crystals in HSE06, plus any spin–orbit shift, lined up by the atoms' potentials in each slab's middle, and followed to the interface along any field there. The spin–orbit shifts of ZnSb and MgTe are from r²SCAN in VASP.", "check_against_measurements": {"summary": "The valence offsets were compared with published measurements on 103 pairs, whatever face was measured, and the conduction offsets on 40, many of them derived from measured gaps. They were 0.91 and 0.93 eV off (root mean square). Half of the valence offsets were within 0.38 eV, but 19 missed by over 1 eV, and the worst by 3.9 eV. Sorted afterwards, those with a face that is said to be made neutral by a partly filled plane, or with a warning of a field, did no better than predicting no change, and those with a gap of over 6 eV were about 1.2 eV off. The work and the dipole are unchecked. About a fifth of the library was added after this comparison: most of its magnets, ordered alloys and semimetals, every crystal of over 24 atoms, and those with Pr, Nd or a noble gas.", "properties": {"valence offset": {"bar": "missed, with a mean error in a change of 0.92 eV, against a bar of 0.35 and 1.76 for predicting no change", "least_change_taken_as_resolved": "0.95 eV"}, "conduction offset": {"bar": "missed, with a mean error in a change of 0.70 eV, against a bar of 0.35 and 1.42 for predicting no change", "least_change_taken_as_resolved": "0.95 eV"}}}, "warnings": ["Nothing tests how far the two crystals would react in time, or whether this interface could be grown. Other faces, endings or oxygen contents can give very different values."], "caution": "Some of these results are doubtful; see the notes after them.", "substrate": {"formula": "ZnSb", "space_group": "Pbca", "lattice_lengths_A": [6.194, 7.691, 8.097], "face": "(100)", "cells_in_the_ending": 1, "outer_planes_before_relaxing": "Sb₂, Zn₂ at 0.6 Å, Zn₂ at 1.1 Å, Sb₂ at 1.8 Å", "on_the_relaxed_bare_face": "each element's outermost atom lies at a depth of 0.0 Å for Sb and 1.3 Å for Zn", "hse06_gap_eV": 0.57, "r2scan_rvv10_gap_without_spin_orbit_coupling_eV": 0.43, "spin_orbit_coupling_included": true, "bare_ionisation_energy_eV": 4.74, "bare_electron_affinity_eV": 4.16}, "film": {"formula": "MgTe", "space_group": "P6_3mc", "lattice_lengths_A": [4.554, 4.554, 7.436], "face": "(11-20)", "cells_in_the_ending": 1, "outer_planes_before_relaxing": "Mg₂Te₂, Mg₂Te₂ at 2.3 Å", "on_the_relaxed_bare_face": "each element's outermost atom lies at a depth of 0.0 Å for Te and 0.7 Å for Mg", "note": "The lattice lengths are the unstrained crystal's, and the bare levels the strained film's.", "hse06_gap_eV": 3.11, "r2scan_rvv10_gap_without_spin_orbit_coupling_eV": 3.15, "spin_orbit_coupling_included": true, "bare_ionisation_energy_eV": 6.3, "bare_electron_affinity_eV": 3.18}, "fit": "1 cell of MgTe(11-20) on 1 of ZnSb(100), with [0001] along [010], in 62.3 Å² and 96 atoms; the film is strained by +3.4% and +2.6% in the plane and −2.5% along its normal", "values": {"valence_offset_eV": -1.67, "conduction_offset_eV": 0.86, "work_of_separation_J_per_m2": 0.53, "shortest_distance_across_A": 2.77, "interface_dipole_eV": -0.11, "alignment": "straddling (type I), with the lower conduction edge in ZnSb and the higher valence edge in ZnSb"}, "standard_errors": {}, "definitions": {"valence_offset_eV": "The film's valence edge less the substrate's.", "conduction_offset_eV": "The film's conduction edge less the substrate's.", "work_of_separation_J_per_m2": "The energy to part the interface into two relaxed slabs, with the film still strained.", "shortest_distance_across_A": "The shortest distance between an atom of the substrate and one of the film.", "interface_dipole_eV": "How far joining raises the film's levels against the substrate's, from where a common vacuum level puts them."}, "search": ["the learned potential PET-MAD, with D3's dispersion, relaxed 32 placings, and has a work of separation of 0.51 J/m² for this one", "ZnSb ends, before relaxing and in one cell of its face, in Sb₂, Zn₂ at 0.6 Å, Zn₂ at 1.1 Å, Sb₂ at 1.8 Å", "MgTe ends, before relaxing and in one cell of its face, in Mg₂Te₂, Mg₂Te₂ at 2.3 Å"], "other_endings": [], "bonding": "shortest distance across 2.77 Å (Mg–Sb, the film's atom first); contacts within 1.17 times their covalent radii and 0.7 Å of both atoms' shortest: Mg–Sb 3.2 per nm² at 2.77–2.81 Å, Te–Zn 3.2 per nm² at 2.90–2.92 Å", "structure": {"cell_A": [[7.692, 0.0, 0.0], [0.0, 8.097, 0.0], [0.0, 0.0, 56.0]], "symbols": "Sb Sb Zn Zn Zn Zn Sb Sb Sb Sb Zn Zn Zn Zn Sb Sb Sb Sb Zn Zn Zn Zn Sb Sb Sb Sb Zn Zn Zn Zn Sb Sb Sb Sb Zn Zn Zn Zn Sb Sb Sb Sb Zn Zn Zn Zn Sb Sb Sb Sb Zn Zn Zn Zn Sb Sb Sb Sb Zn Zn Zn Zn Sb Sb Mg Mg Te Te Mg Mg Te Te Mg Mg Te Te Mg Mg Te Te Mg Mg Te Te Mg Mg Te Te Mg Mg Te Te Mg Mg Te Te", "substrate_atoms": 64, "positions_from_the_learned_potential_A": [[4.52, 4.88, 7.33], [7.01, 0.85, 7.34], [0.89, 2.4, 8.65], [2.95, 6.44, 8.65], [6.51, 5.24, 8.98], [5.02, 1.19, 8.99], [3.3, 3.21, 9.29], [0.54, 7.26, 9.28], [4.5, 7.26, 10.72], [7.04, 3.21, 10.72], [0.8, 1.01, 11.38], [3.04, 5.05, 11.39], [6.89, 7.06, 11.84], [4.65, 3.01, 11.84], [3.21, 0.89, 12.5], [0.64, 4.93, 12.5], [4.49, 4.93, 13.83], [7.05, 0.89, 13.83], [0.81, 3.02, 14.47], [3.04, 7.07, 14.47], [6.88, 5.07, 14.95], [4.65, 1.02, 14.95], [3.21, 3.16, 15.59], [0.64, 7.21, 15.59], [4.49, 7.21, 16.93], [7.05, 3.16, 16.93], [0.81, 1.02, 17.57], [3.04, 5.07, 17.57], [6.88, 7.07, 18.05], [4.65, 3.02, 18.05], [3.21, 0.89, 18.69], [0.64, 4.93, 18.69], [4.49, 4.93, 20.02], [7.05, 0.89, 20.02], [0.81, 3.02, 20.66], [3.04, 7.07, 20.66], [6.88, 5.07, 21.15], [4.65, 1.02, 21.15], [3.21, 3.16, 21.79], [0.64, 7.21, 21.79], [4.49, 7.21, 23.12], [7.05, 3.16, 23.12], [0.81, 1.02, 23.76], [3.04, 5.07, 23.76], [6.88, 7.07, 24.24], [4.65, 3.02, 24.24], [3.21, 0.89, 24.88], [0.64, 4.93, 24.88], [4.47, 4.97, 26.17], [7.07, 0.89, 26.17], [0.82, 3.02, 26.87], [3.05, 7.1, 26.9], [6.86, 5.05, 27.28], [4.68, 1.08, 27.29], [3.23, 3.22, 27.98], [0.62, 7.19, 27.96], [4.5, 7.35, 29.36], [6.96, 3.14, 29.29], [0.95, 1.13, 29.73], [2.89, 5.29, 29.76], [6.92, 6.85, 30.35], [4.59, 3.18, 30.48], [3.2, 1.07, 31.04], [0.66, 4.78, 31.03], [6.46, 1.47, 47.96], [2.61, 3.26, 47.96], [3.88, 0.96, 48.67], [0.03, 3.77, 48.67], [6.81, 5.05, 46.39], [2.97, 7.77, 46.39], [3.94, 5.09, 46.34], [0.1, 7.72, 46.34], [6.8, 1.02, 44.1], [2.96, 3.7, 44.11], [3.95, 1.05, 44.11], [0.11, 3.67, 44.11], [6.8, 5.07, 41.88], [2.96, 7.75, 41.89], [3.95, 5.1, 41.89], [0.11, 7.72, 41.89], [6.8, 1.02, 39.66], [2.96, 3.7, 39.67], [3.95, 1.05, 39.67], [0.11, 3.67, 39.67], [6.77, 5.1, 37.5], [2.92, 7.7, 37.5], [3.93, 5.06, 37.38], [0.08, 7.74, 37.42], [6.71, 1.12, 35.25], [2.99, 3.62, 35.1], [3.89, 0.96, 35.27], [0.16, 3.7, 35.34], [6.84, 5.32, 33.34], [2.79, 7.5, 33.2], [4.12, 4.92, 32.81], [7.66, 7.96, 32.97]], "relaxed_positions_A": [[4.52, 4.88, 7.33], [7.01, 0.85, 7.34], [0.89, 2.4, 8.65], [2.95, 6.44, 8.65], [6.51, 5.24, 8.98], [5.02, 1.19, 8.99], [3.3, 3.21, 9.29], [0.54, 7.26, 9.28], [4.5, 7.26, 10.72], [7.04, 3.21, 10.72], [0.8, 1.01, 11.38], [3.04, 5.05, 11.39], [6.89, 7.06, 11.84], [4.65, 3.01, 11.84], [3.21, 0.89, 12.5], [0.64, 4.93, 12.5], [4.49, 4.93, 13.83], [7.05, 0.89, 13.83], [0.81, 3.02, 14.47], [3.04, 7.07, 14.47], [6.88, 5.07, 14.95], [4.65, 1.02, 14.95], [3.21, 3.16, 15.59], [0.64, 7.21, 15.59], [4.49, 7.21, 16.93], [7.05, 3.16, 16.93], [0.81, 1.02, 17.57], [3.04, 5.07, 17.57], [6.88, 7.07, 18.05], [4.65, 3.02, 18.05], [3.21, 0.89, 18.69], [0.64, 4.93, 18.69], [4.49, 4.93, 20.02], [7.05, 0.89, 20.02], [0.81, 3.02, 20.66], [3.04, 7.07, 20.66], [6.88, 5.07, 21.15], [4.65, 1.02, 21.15], [3.21, 3.16, 21.79], [0.64, 7.21, 21.79], [4.49, 7.21, 23.12], [7.05, 3.16, 23.12], [0.81, 1.02, 23.76], [3.04, 5.07, 23.76], [6.88, 7.07, 24.24], [4.65, 3.02, 24.24], [3.21, 0.89, 24.88], [0.64, 4.93, 24.88], [4.47, 4.97, 26.19], [7.08, 0.89, 26.19], [0.82, 3.03, 26.88], [3.06, 7.1, 26.9], [6.86, 5.03, 27.31], [4.68, 1.05, 27.3], [3.24, 3.2, 27.98], [0.62, 7.18, 27.95], [4.52, 7.34, 29.37], [6.96, 3.12, 29.31], [0.94, 1.1, 29.75], [2.92, 5.26, 29.79], [6.95, 6.9, 30.36], [4.59, 3.18, 30.5], [3.21, 1.06, 31.03], [0.66, 4.79, 31.01], [6.45, 1.47, 47.97], [2.6, 3.26, 47.98], [3.87, 0.96, 48.68], [0.02, 3.77, 48.68], [6.8, 5.05, 46.4], [2.96, 7.78, 46.4], [3.93, 5.1, 46.35], [0.09, 7.73, 46.35], [6.8, 1.02, 44.12], [2.95, 3.71, 44.12], [3.95, 1.05, 44.12], [0.1, 3.68, 44.12], [6.8, 5.07, 41.9], [2.95, 7.76, 41.9], [3.95, 5.1, 41.9], [0.1, 7.72, 41.9], [6.8, 1.02, 39.68], [2.95, 3.71, 39.68], [3.95, 1.05, 39.68], [0.1, 3.68, 39.68], [6.77, 5.11, 37.5], [2.91, 7.71, 37.51], [3.92, 5.06, 37.38], [0.07, 7.75, 37.43], [6.71, 1.12, 35.26], [2.98, 3.62, 35.1], [3.89, 0.97, 35.28], [0.14, 3.71, 35.34], [6.84, 5.33, 33.32], [2.79, 7.5, 33.2], [4.11, 4.92, 32.8], [7.65, 7.99, 32.96]], "largest_force_eV_per_A": 0.017}, "notes_on_the_results": {"warnings": ["The comparison with measurements had no search of the whole zone, and took every spin–orbit shift from r²SCAN, so it doesn't test how the edges of ZnSb are found here."]}, "run_times": ["structure search with the learned potential PET-MAD and D3 (96 atoms): 131 s on 16 vCPUs (Intel Xeon).", "r²SCAN+rVV10 potentials and edges of a bulk crystal in our DFT code, 2 runs (4 to 16 atoms): 7 to 13 s each on 16 vCPUs (AMD EPYC).", "HSE06 band edges of a bulk crystal in our DFT code, 2 runs (4 to 16 atoms): 11 to 23 s each on 16 vCPUs (AMD EPYC).", "r²SCAN+rVV10 relaxation of a slab in our DFT code, 3 runs (32 to 96 atoms): 42 to 473 s each on 16 vCPUs (Intel Xeon).", "r²SCAN+rVV10 single point of a slab in our DFT code, 3 runs (32 to 96 atoms): 49 to 229 s each on 16 vCPUs (Intel Xeon).", "HSE06 band edges of ZnSb, at listed points and over the zone, in our DFT code (16 atoms): 21 s on 16 vCPUs (AMD EPYC).", "HSE06 band edges of MgTe, at listed points and over the zone, in our DFT code (4 atoms): 7 s on 16 vCPUs (Intel Xeon)."]}